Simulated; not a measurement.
{"film": "amorphous In–Ga oxide (In:Ga = 3:1)", "defect": "an oxygen vacancy", "series": "Oxygen vacancies in amorphous In–Ga oxide (In:Ga = 3:1), from site to site", "method": "Plane-wave PAW DFT in our DFT code, at the one k-point (¼, ¼, ¼) and at the film's own fixed lattice. r²SCAN found the structures, with the middle of a smooth cutoff at 330 eV in the searches and then at 540 eV. HSE06, DD-PBE0 and HISS are single points at those structures, at 510 eV. DD-PBE0 has 1/ε∞ = 0.255 of exact exchange, by the film's calculated ε∞, and HISS is a double range-separated hybrid. An even number of electrons was relaxed without spin, and then tested for a lower magnetic state in r²SCAN, but in the hybrids only at saddles with a narrow gap. \"HSE06, relaxed\" is no single point, but has each structure converged again in HSE06. At each charge DFT relaxed starting structures about the site, and for a full shell that stayed there a learned potential proposed more. The lowest form at the site was taken, which needn't be the lowest in the cell. Where hops were searched, it then settled, step by step, into any lower minimum that it reaches with its electrons kept, either over less than 0.2 eV or, if that minimum is no hop away, by a way no higher than its lowest hop. Values are for the settled form unless they say otherwise. A vacancy lies at that O site of the perfect film which is left over when all O are matched to those by the least movement, so it can move while trapped electrons stay on some of the same metals. An ionised one often settles at another site, and its main level then includes that move. Annealing, which wasn't done, would let an ionised one find lower sites and the glass close up further about it, and so raise its levels. A hop moves an O or H by over 1.5 Å to another site, or changes what an H is bonded to. It keeps any trapped electrons at every minimum and saddle on its way, and in r²SCAN has a barrier back of at least 0.15 eV. Its barrier is r²SCAN's highest saddle over the start, with no zero-point energy or correction for images. Where it has several, those within 0.1 eV of that one were tested too, and some lower ones, as where its prefactor is large. Its rate adds the waiting time over any of them that lengthens the wait by a quarter or more in some method. An untested one may still be the slowest. A rate is along that one way, and counts no time in any minimum but the start. A hop's end may fall further. A single hop may be undone, so these aren't the activation energies of diffusion. Climbing-image nudged elastic bands (NEBs) ran towards the likeliest neighbouring minima. A saddle was sought at each hump, and any that converged was relaxed down both sides, until saddles, or NEBs with no hump, joined the two ends, or a few rounds had run. The lowest hops found are given, with each sort of end in turn. Rates are from harmonic transition-state theory with quantum modes and no thermal expansion, times Skodje and Truhlar's tunnelling factor for a parabolic barrier. A prefactor is one saddle's rate divided by exp(−barrier/kT), so it includes the zero-point energy, which the barrier leaves out. Every method's rate has r²SCAN's prefactor, in which any other mode within 15 cm⁻¹ of zero counts as 15. The modes are the whole cell's, at the lower cutoff. Structures and charges are r²SCAN's. In, Ga and Zn count as bonded to O within 2.65, 2.35 and 2.5 Å, and to H within 2.45, 2.2 and 2.25. A bond to O is broken or made if it passes that by 0.15 Å on both sides. Coordinates are in Å from the O, the vacant site, the H or the middle of two H.", "film's_making": "The film is modelled by 8 cubic, periodic and stoichiometric cells of 180 atoms, with no surface and no hydrogen of their own. A learned potential cooled each from a melt, at 10 K/ps from 1,900 to 700 K, at no pressure. r²SCAN relaxed the cells to zero pressure, though a cube keeps a shear stress of about 1 GPa, and aged them: it put a vacancy (neutral, and +2) or a proton at each O, or a hydride beside each metal atom, relaxed, undid that and relaxed again, and kept any form that was over 0.04 eV lower with no O–O or metal–metal bond. A wider search can still find lower ones. A sputtered or ALD film isn't made so, and its structure may differ.", "known_errors": "At 34 sites r²SCAN's search was repeated with twice the effort and another seed. Of their 50 lowest barriers, 37 stayed within 0.05 eV. The rest moved by a median of 24%, and three several-fold, mostly as the defect began in another form. At the full cutoff and with opposite finite differences, 12 hops' r²SCAN prefactors moved by 0.08 of a decade (root mean square; 20%), but the harmonic approximation itself wasn't tested. Converged again in cells eight times as large, in r²SCAN at the lower cutoff, 61 barriers moved by 0.10 eV (root mean square; 12% of their mean), and most where the defect rearranges the film widely. Nine more had saddles whose filled level lay over r²SCAN's conduction edge or within 0.3 eV of it, and at least four of those ionised. Even with their electrons kept at the defect, the nine fell by 25% on average (17% in HSE06 at those structures), and two by over 75%. At the same structures, 31 r²SCAN barriers differed in VASP by 0.05 eV (root mean square; 6%). Against the RPA at the same structures, 36 barriers of defects with H were on average 12% lower in r²SCAN, and 7 to 8% in HSE06 and DD-PBE0, while HISS's scattered by 12%. For 24 of bare vacancies, the root mean square difference was 5% in HSE06 and DD-PBE0, 10% in r²SCAN and 14% in HISS. ", "lab_check": "We found no measured barrier or rate that is known to be this defect's, so these values are unchecked. Models of films' anneals and transistors' drift that were built on like calculations have missed their tests against measurements.", "cell": {"atoms": "In54 Ga18 O108", "side_Å": 13.27, "film's_density_g/cm³": 6.51}, "site": "cell 1, site 87 (In2Ga), an O that was chosen at random, apart from its cell's others, but its defect then led to a lower form of the cell, in which it needn't be a typical one", "charges": [{"charge": "+2", "start": {"vacant_O_site_in_the_perfect_film,_which_isn't_the_chosen_one": {"its_metals_(and_how_many_O_each_has)": "In at 2.08 Å (6 O), In at 2.14 Å (6 O), In at 2.21 Å (5 O)", "Bader_charge_e": -1.27, "electron's_potential_energy_over_the_mean_at_O_eV": 0.17}}, "search": "27 relaxations at neighbouring places, 63 NEBs and 68 saddles", "hops": [{"hop": "the vacancy moves", "saddles_on_the_way": 1, "at_the_highest": "a rearrangement on the way", "film's_change": {"furthest_move": "O by 1.66 Å", "move_over_0.5_Å": "2 O and 2 In", "bonds_broken": "4 In–O", "bonds_made": "4 In–O"}, "saddle": {"its_unstable_mode_moves_most": "O", "moving_O's_metals": "In at 2.03 Å (5 O), In at 2.09 Å (5 O), In at 2.22 Å (6 O)", "atoms_within_3.5_Å_of_the_moving_O_xyz": "O 0.00 0.00 0.00; In 1.61 0.02 -1.24; In -1.10 -0.22 1.76; In -0.87 1.92 -0.68; O 0.35 1.36 -2.38; O -1.51 1.88 1.38; O -2.53 -1.15 0.62; O 0.22 -1.70 2.46; O 0.64 -1.40 -2.62; O -2.51 0.95 -1.58; In 0.08 -2.88 -1.31; In -1.37 -0.29 -2.87; O 3.10 -1.16 -0.49; O 0.52 3.37 0.11", "imaginary_wavenumber_cm⁻¹": 29}, "end": {"metals_about_the_emptied_site": "In4"}, "end_over_the_start_eV": {"r²SCAN": 0.11, "HSE06": 0.23, "DD-PBE0": 0.23, "HISS": 0.31, "HSE06, relaxed": 0.19}, "barrier_eV": {"r²SCAN": 0.28, "HSE06": 0.39, "DD-PBE0": 0.39, "HISS": 0.46}, "barrier's_range_across_methods": {"eV": 0.18, "percent_of_their_mean": 48}, "zero-point_change_eV": -0.06, "rates": {"100 °C": {"prefactor_THz": 120.0, "log10_of_the_rate_per_second": {"r²SCAN": 10.4, "HSE06": 8.9, "DD-PBE0": 8.9, "HISS": 7.9}, "range_in_decades": 2.4}, "250 °C": {"prefactor_THz": 110.0, "log10_of_the_rate_per_second": {"r²SCAN": 11.4, "HSE06": 10.3, "DD-PBE0": 10.3, "HISS": 9.6}, "range_in_decades": 1.7}, "400 °C": {"prefactor_THz": 99.0, "log10_of_the_rate_per_second": {"r²SCAN": 11.9, "HSE06": 11.1, "DD-PBE0": 11.1, "HISS": 10.6}, "range_in_decades": 1.3}}, "notes": ["At the saddle, a run in relaxed HSE06 failed."]}, {"hop": "the vacancy moves", "saddles_on_the_way": 3, "at_the_highest": "a rearrangement on the way", "film's_change": {"furthest_move": "O by 2.24 Å", "move_over_0.5_Å": "3 O and 1 In", "bonds_broken": "8 In–O", "bonds_made": "9 In–O"}, "saddle": {"its_unstable_mode_moves_most": "O", "moving_O's_metals": "In at 2.01 Å (4 O), In at 2.09 Å (5 O), In at 2.59 Å (6 O), In at 2.63 Å (5 O)", "atoms_within_3.5_Å_of_the_moving_O_xyz": "O 0.00 0.00 0.00; In 1.92 -0.40 -0.43; In -0.74 1.95 0.04; In -0.64 -0.29 2.49; In -1.82 -0.71 -1.77; O -2.45 0.94 -0.66; O -2.14 -1.23 1.45; O 1.47 -2.04 -1.68; O -1.38 1.76 2.04; O 2.90 1.44 -0.54; O 0.74 3.30 0.84", "imaginary_wavenumber_cm⁻¹": 104}, "end": {"metals_about_the_emptied_site": "In4"}, "end_over_the_start_eV": {"r²SCAN": 0.37, "HSE06": 0.33, "DD-PBE0": 0.33, "HISS": 0.24, "HSE06, relaxed": 0.32}, "barrier_eV": {"r²SCAN": 0.55, "HSE06": 0.61, "DD-PBE0": 0.61, "HISS": 0.66, "HSE06, relaxed": 0.52}, "barrier's_range_across_methods": {"eV": 0.13, "percent_of_their_mean": 23}, "zero-point_change_eV": -0.03, "rates": {"100 °C": {"prefactor_THz": 46.0, "log10_of_the_rate_per_second": {"r²SCAN": 6.3, "HSE06": 5.4, "DD-PBE0": 5.5, "HISS": 4.8, "HSE06, relaxed": 6.6}, "range_in_decades": 1.8}, "250 °C": {"prefactor_THz": 45.0, "log10_of_the_rate_per_second": {"r²SCAN": 8.4, "HSE06": 7.8, "DD-PBE0": 7.8, "HISS": 7.3, "HSE06, relaxed": 8.6}, "range_in_decades": 1.3}, "400 °C": {"prefactor_THz": 44.0, "log10_of_the_rate_per_second": {"r²SCAN": 9.5, "HSE06": 9.1, "DD-PBE0": 9.1, "HISS": 8.7, "HSE06, relaxed": 9.7}, "range_in_decades": 1.0}}}, {"hop": "the vacancy moves", "saddles_on_the_way": 2, "film's_change": {"furthest_move": "O by 2.15 Å", "move_over_0.5_Å": "8 O, 3 In and 1 Ga", "bonds_broken": "9 In–O and 2 Ga–O", "bonds_made": "7 In–O and 1 Ga–O"}, "saddle": {"its_unstable_mode_moves_most": "O", "moving_O's_metals": "Ga at 1.81 Å (4 O), In at 2.03 Å (4 O)", "atoms_within_3.5_Å_of_the_moving_O_xyz": "O 0.00 0.00 0.00; Ga 0.16 -0.55 1.72; In 0.79 -0.76 -1.71; O -2.18 1.66 0.26; O 0.59 1.04 2.55; In -0.69 2.39 1.50; O -1.57 -0.64 2.50; O 2.49 -1.48 -0.89; O 0.95 -2.20 2.01; O 0.96 0.97 -2.85; In 1.65 2.48 -1.09; O -0.71 -1.90 -2.49; Ga -1.86 -2.45 -1.09; In -3.16 0.17 1.36", "imaginary_wavenumber_cm⁻¹": 87}, "end": {"metals_about_the_emptied_site": "InGa2"}, "end_over_the_start_eV": {"r²SCAN": 1.14, "HSE06": 1.2, "DD-PBE0": 1.19, "HISS": 1.22, "HSE06, relaxed": 1.2}, "barrier_eV": {"r²SCAN": 1.32, "HSE06": 1.47, "DD-PBE0": 1.47, "HISS": 1.64, "HSE06, relaxed": 1.46}, "barrier's_range_across_methods": {"eV": 0.32, "percent_of_their_mean": 21}, "zero-point_change_eV": -0.06, "rates": {"100 °C": {"prefactor_THz": 180.0, "log10_of_the_rate_per_second": {"r²SCAN": -3.6, "HSE06": -5.6, "DD-PBE0": -5.7, "HISS": -7.8, "HSE06, relaxed": -5.4}, "range_in_decades": 4.3}, "250 °C": {"prefactor_THz": 160.0, "log10_of_the_rate_per_second": {"r²SCAN": 1.5, "HSE06": 0.1, "DD-PBE0": 0.0, "HISS": -1.6, "HSE06, relaxed": 0.2}, "range_in_decades": 3.0}, "400 °C": {"prefactor_THz": 150.0, "log10_of_the_rate_per_second": {"r²SCAN": 4.3, "HSE06": 3.2, "DD-PBE0": 3.1, "HISS": 1.9, "HSE06, relaxed": 3.3}, "range_in_decades": 2.4}}}]}, {"charge": "0", "start": {"vacant_O_site_in_the_perfect_film": {"its_metals_(and_how_many_O_each_has)": "Ga at 1.83 Å (4 O), In at 2.14 Å (6 O), In at 2.31 Å (6 O)", "Bader_charge_e": -1.3, "electron's_potential_energy_over_the_mean_at_O_eV": -0.16}, "trapped_electrons": {"of_the_highest_filled_level": "Ga with 3 O has 27% (and gains 0.79 e), In with 5 O has 12% (and gains 0.33 e)", "closest_of_those_metals": "Ga–In at 2.78 Å, against 3.25 in the perfect film"}}, "search": "13 relaxations at neighbouring places, 16 NEBs and 21 saddles", "ionising": "It can give electrons to the conduction band. In r²SCAN the lowest such way found has its top 0.83 eV over the start. That is only an upper bound, and has no rate, since the band lies well over its true edge at this k-point. That way is lower than any hop that was found at this charge, so in r²SCAN it would probably ionise first.", "hops": [{"hop": "the vacancy moves", "saddles_on_the_way": 1, "film's_change": {"furthest_move": "O by 3.60 Å", "move_over_0.5_Å": "1 O and 1 In", "bonds_broken": "2 In–O and 1 Ga–O", "bonds_made": "3 In–O and 2 Ga–O"}, "saddle": {"its_unstable_mode_moves_most": "O", "moving_O's_metals": "Ga at 1.87 Å (4 O), In at 2.05 Å (4 O)", "atoms_within_3.5_Å_of_the_moving_O_xyz": "O 0.00 0.00 0.00; Ga -1.56 0.58 0.85; In 0.85 -1.68 -0.82; Ga 2.05 0.93 -0.94; O -2.64 0.28 -0.73; O 2.74 0.38 0.66; O -1.11 2.22 1.56; O 0.11 -3.27 0.29; In -1.75 -2.80 1.08; O 1.75 2.67 -1.38", "imaginary_wavenumber_cm⁻¹": 195}, "end": {"trapped_electrons": {"of_the_highest_filled_level": "In with 3 O has 17% (and gains 0.60 e), Ga with 3 O has 16% (and gains 0.56 e)", "closest_of_those_metals": "In–Ga at 2.62 Å, against 3.07 in the perfect film"}, "metals_about_the_emptied_site": "In2Ga"}, "end_over_the_start_eV": {"r²SCAN": -0.73, "HSE06": -0.62, "DD-PBE0": -0.62, "HISS": -0.52, "HSE06, relaxed": -0.66}, "barrier_eV": {"r²SCAN": 1.83, "HSE06": 2.22, "DD-PBE0": 2.33, "HISS": 2.98, "HSE06, relaxed": 2.21}, "barrier's_range_across_methods": {"eV": 1.15, "percent_of_their_mean": 50}, "zero-point_change_eV": -0.12, "rates": {"100 °C": {"prefactor_THz": 1300.0, "log10_of_the_rate_per_second": {"DD-PBE0": -16.4}}, "250 °C": {"prefactor_THz": 780.0, "log10_of_the_rate_per_second": {"DD-PBE0": -7.6}}, "400 °C": {"prefactor_THz": 620.0, "log10_of_the_rate_per_second": {"DD-PBE0": -2.7}}}, "notes": ["At the saddle, in r²SCAN, HSE06, HISS and relaxed HSE06, the highest filled level lies over the conduction edge or within 0.3 eV of it, so in a larger cell the band may take its electrons.", "At the saddle, the program warns of gap_may_close in HSE06."]}, {"hop": "the vacancy moves", "saddles_on_the_way": 2, "film's_change": {"furthest_move": "O by 3.23 Å", "move_over_0.5_Å": "2 O and 1 In", "bonds_broken": "3 In–O", "bonds_made": "2 In–O and 2 Ga–O"}, "saddle": {"its_unstable_mode_moves_most": "O", "moving_O's_metals": "In at 2.17 Å (5 O), In at 2.20 Å (5 O), In at 2.41 Å (6 O), In at 2.62 Å (6 O)", "atoms_within_3.5_Å_of_the_moving_O_xyz": "O 0.00 0.00 0.00; In -0.15 0.14 2.16; In 0.42 -0.20 -2.15; In -2.05 -1.20 -0.39; In 0.76 -2.48 0.36; O -0.45 -2.09 -1.52; O -1.00 -1.87 1.54; Ga -2.23 1.87 -0.31; O 0.51 2.15 2.27; O 2.35 1.96 -0.88; O 0.22 1.77 -2.87", "imaginary_wavenumber_cm⁻¹": 279}, "end": {"trapped_electrons": {"of_the_highest_filled_level": "In with 5 O has 19% (and gains 0.54 e), In with 5 O has 11% (and gains 0.33 e), In with 5 O has 6% (and gains 0.17 e)", "closest_of_those_metals": "In–In at 3.30 Å, against 3.24 in the perfect film"}, "metals_about_the_emptied_site": "In4"}, "end_over_the_start_eV": {"r²SCAN": 0.17, "HSE06": 0.12, "DD-PBE0": 0.16, "HISS": 0.3, "HSE06, relaxed": 0.07}, "barrier_eV": {"r²SCAN": 2.35, "HSE06": 2.5, "DD-PBE0": 2.59, "HISS": 3.05, "HSE06, relaxed": 2.44}, "barrier's_range_across_methods": {"eV": 0.7, "percent_of_their_mean": 27}, "zero-point_change_eV": -0.05, "rates": {"100 °C": {"prefactor_THz": 51.0, "log10_of_the_rate_per_second": {"DD-PBE0": -21.3}}, "250 °C": {"prefactor_THz": 42.0, "log10_of_the_rate_per_second": {"DD-PBE0": -11.3}}, "400 °C": {"prefactor_THz": 38.0, "log10_of_the_rate_per_second": {"DD-PBE0": -5.8}}}, "notes": ["At the saddle, in r²SCAN, HSE06, HISS and relaxed HSE06, the highest filled level lies over the conduction edge or within 0.3 eV of it, so in a larger cell the band may take its electrons.", "At the end, in r²SCAN, the highest filled level lies over the conduction edge or within 0.3 eV of it, so in a larger cell the band may take its electrons."]}]}], "note_on_the_runs": "A run of rough relaxations has up to four, with the time of all and the steps of the longest.", "run_times": ["rough r²SCAN relaxations of a search, in our DFT code, 14 runs (179 atoms): 42 to 516 s each on 8 vCPUs (AMD EPYC).", "rough r²SCAN bands, with their saddles and descents, in our DFT code, 79 runs (179 atoms): 115 to 1,438 s each on 8 vCPUs (AMD EPYC, Intel Xeon).", "r²SCAN saddle search and single point, in our DFT code, 7 runs (179 atoms): 271 to 667 s each on 8 vCPUs (AMD EPYC, Intel Xeon).", "single points in HSE06, DD-PBE0, HISS, with the search for lower states, in our DFT code, 10 runs (179 atoms): 40 to 158 s each on one H100.", "r²SCAN relaxation and single point, in our DFT code, 5 runs (179 atoms): 183 to 324 s each on 8 vCPUs (AMD EPYC, Intel Xeon).", "HSE06 relaxation and single point, in our DFT code, 5 runs (179 atoms): 23 to 39 s each on one H100.", "the whole cell's rough r²SCAN force constants, by finite differences, in our DFT code, 7 runs (179 atoms): 192 to 245 s each on one H100.", "HSE06 saddle search and single point, in our DFT code, 4 runs (179 atoms): 37 to 95 s each on one H100."]}